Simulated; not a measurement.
{"material": "F-43m AlAs(100) on F-43m CdSe(110)", "family": "junctions of semiconductors and insulators", "design": {"substrate": "CdSe F-43m", "film": "AlAs", "fit": 1}, "method": "One abrupt interface between two stoichiometric slabs in vacuum, at 0 K, with the film strained to the substrate. Indices are on the axes of each space group's standard setting. Each crystal was relaxed beforehand in r²SCAN+rVV10 in VASP. The learned potential PET-MAD ranked its faces and endings, and with D3 chose the arrangement, and but for magnetic metals and some other magnets set the film's thinning and inner displacements and each slab's far face, which DFT holds as they are. r²SCAN+rVV10 in our DFT code (PAW, 480 eV, dipole correction) relaxed up to 6 Å on each side of the interface, and the same atoms of each slab alone, for up to three pairs of endings. The values are those of the pair with the highest work of separation less the cost of its two cuts, which is the potential's less what the bare slabs gain in DFT. Band edges are those of the unstrained bulk crystals in HSE06, plus any spin–orbit shift from r²SCAN in VASP, lined up by the atoms' potentials in each slab's middle, and followed to the interface along any field there.", "check_against_measurements": {"summary": "The valence offsets were compared with published measurements on 103 pairs, whatever face was measured, and the conduction offsets on 40, many of them derived from measured gaps. They were 0.91 and 0.93 eV off (root mean square). Half of the valence offsets were within 0.38 eV, but 19 missed by over 1 eV, and the worst by 3.9 eV. Sorted afterwards, those with a face that is said to be made neutral by a partly filled plane, or with a warning of a field, did no better than predicting no change, and those with a gap of over 6 eV were about 1.2 eV off. The work and the dipole are unchecked. About a fifth of the library was added after this comparison: most of its magnets, ordered alloys and semimetals, every crystal of over 24 atoms, and those with Pr, Nd or a noble gas.", "properties": {"valence offset": {"bar": "missed, with a mean error in a change of 0.92 eV, against a bar of 0.35 and 1.76 for predicting no change", "least_change_taken_as_resolved": "0.95 eV"}, "conduction offset": {"bar": "missed, with a mean error in a change of 0.70 eV, against a bar of 0.35 and 1.42 for predicting no change", "least_change_taken_as_resolved": "0.95 eV"}}}, "known_limit": "Our DFT code often warns that a k-mesh, which is shifted off Γ, lacks the crystal's symmetry. For 107 bulk crystals with that warning, the HSE06 gaps were within 0.1 eV of VASP's. Its effect on the slabs is untested.", "warnings": ["Nothing tests how far the two crystals would react in time, or whether this interface could be grown. Other faces, endings or oxygen contents can give very different values."], "caution": "Some of these results are doubtful; see the notes after them.", "substrate": {"formula": "CdSe", "space_group": "F-43m", "lattice_lengths_A": [6.111, 6.111, 6.111], "face": "(110)", "cells_in_the_ending": 1, "outer_planes_before_relaxing": "CdSe, CdSe at 2.2 Å", "on_the_relaxed_bare_face": "each element's outermost atom lies at a depth of 0.0 Å for Se and 0.7 Å for Cd", "hse06_gap_eV": 1.39, "r2scan_rvv10_gap_without_spin_orbit_coupling_eV": 1.01, "spin_orbit_coupling_included": true, "bare_ionisation_energy_eV": 6.18, "bare_electron_affinity_eV": 4.79}, "film": {"formula": "AlAs", "space_group": "F-43m", "lattice_lengths_A": [5.667, 5.667, 5.667], "face": "(100)", "cells_in_the_ending": 2, "outer_planes_before_relaxing": "As, Al₂ at 1.4 Å, As₂ at 2.8 Å", "on_the_relaxed_bare_face": "each element's outermost atom lies at a depth of 0.0 Å for As and 1.8 Å for Al", "note": "The lattice lengths are the unstrained crystal's, and the bare levels the strained film's.", "hse06_gap_eV": 1.98, "r2scan_rvv10_gap_without_spin_orbit_coupling_eV": 1.76, "spin_orbit_coupling_included": true, "bare_ionisation_energy_eV": 6.64, "bare_electron_affinity_eV": 4.66}, "fit": "10 cells of AlAs(100) on 6 of CdSe(110), with [02-1] along [001], in 158.4 Å² and 272 atoms; the film is strained by +2.3% and −3.5% in the plane and +0.7% along its normal", "values": {"valence_offset_eV": 0.34, "conduction_offset_eV": 0.93, "work_of_separation_J_per_m2": 1.1, "shortest_distance_across_A": 2.43, "interface_dipole_eV": 0.8, "alignment": "staggered (type II), with the lower conduction edge in CdSe and the higher valence edge in AlAs"}, "standard_errors": {}, "definitions": {"valence_offset_eV": "The film's valence edge less the substrate's.", "conduction_offset_eV": "The film's conduction edge less the substrate's.", "work_of_separation_J_per_m2": "The energy to part the interface into two relaxed slabs, with the film still strained.", "shortest_distance_across_A": "The shortest distance between an atom of the substrate and one of the film.", "interface_dipole_eV": "How far joining raises the film's levels against the substrate's, from where a common vacuum level puts them."}, "search": ["the learned potential PET-MAD, with D3's dispersion, relaxed 32 placings of 2 pairs of endings, and has a work of separation of 0.80 J/m² for this one", "CdSe ends, before relaxing and in one cell of its face, in CdSe, CdSe at 2.2 Å", "AlAs(100) is made neutral by a partly filled outer plane, and ends, before relaxing and in 2 cells of its face, in As, Al₂ at 1.4 Å, As₂ at 2.8 Å"], "other_endings": [], "bonding": "shortest distance across 2.43 Å (As–Se, the film's atom first); contacts within 1.17 times their covalent radii and 0.7 Å of both atoms' shortest: As–Se 0.6 per nm² at 2.43 Å, Al–Se 4.4 per nm² at 2.43–2.61 Å, As–Cd 3.8 per nm² at 2.52–2.90 Å, Al–Cd 2.5 per nm² at 2.73–3.01 Å", "structure": {"cell_A": [[0.0, 12.222, 0.0], [-12.963, 0.0, 0.0], [0.0, 0.0, 57.6]], "symbols": "Cd Se Cd Se Cd Se Cd Se Cd Se Cd Se Cd Se Cd Se Cd Se Cd Se Cd Se Cd Se Cd Se Cd Se Cd Se Cd Se Cd Se Cd Se Cd Se Cd Se Cd Se Cd Se Cd Se Cd Se Cd Se Cd Se Cd Se Cd Se Cd Se Cd Se Cd Se Cd Se Cd Se Cd Se Cd Se Cd Se Cd Se Cd Se Cd Se Cd Se Cd Se Cd Se Cd Se Cd Se Cd Se Cd Se Cd Se Cd Se Cd Se Cd Se Cd Se Cd Se Cd Se Cd Se Cd Se Cd Se Cd Se Cd Se Cd Se Cd Se Cd Se Cd Se Cd Se Cd Se Cd Se Cd Se As Al Al As As Al Al As As Al Al As As Al Al As As Al Al As As Al Al As As Al Al As As Al Al As As Al Al As As Al Al As As Al Al As As Al Al As As Al Al As As Al Al As As Al Al As As Al Al As As Al Al As As Al Al As As Al Al As As Al Al As As Al Al As As Al Al As As Al Al As As Al Al As As Al Al As As Al Al As As Al Al As As Al Al As As Al Al As As Al Al As As Al Al As As Al Al As As Al Al As As Al Al As As Al Al As", "substrate_atoms": 132, "positions_from_the_learned_potential_A": [[-8.64, 0.48, 7.93], [-6.48, 1.69, 7.19], [-6.48, 3.07, 9.42], [-8.64, 4.6, 9.59], [-8.64, 0.04, 11.74], [-6.48, 1.57, 11.66], [-6.48, 3.06, 13.85], [-8.64, 4.58, 13.85], [-8.64, 0.0, 16.01], [-6.48, 1.53, 16.01], [-6.48, 3.06, 18.17], [-8.64, 4.58, 18.17], [-8.64, 0.0, 20.33], [-6.48, 1.53, 20.33], [-6.48, 3.06, 22.49], [-8.64, 4.58, 22.49], [-8.72, 0.0, 24.62], [-6.48, 1.48, 24.68], [-6.38, 3.03, 26.78], [-8.6, 4.46, 26.41], [-8.96, 0.34, 29.07], [-6.7, 1.66, 29.14], [-8.64, 6.59, 7.93], [-6.48, 7.8, 7.19], [-6.48, 9.18, 9.42], [-8.64, 10.71, 9.59], [-8.64, 6.15, 11.74], [-6.48, 7.68, 11.66], [-6.48, 9.17, 13.85], [-8.64, 10.69, 13.85], [-8.64, 6.11, 16.01], [-6.48, 7.64, 16.01], [-6.48, 9.17, 18.17], [-8.64, 10.69, 18.17], [-8.64, 6.11, 20.33], [-6.48, 7.64, 20.33], [-6.48, 9.17, 22.49], [-8.64, 10.69, 22.49], [-8.91, 6.3, 24.45], [-6.54, 7.53, 24.6], [-6.66, 9.46, 26.27], [-8.7, 10.84, 26.89], [-8.44, 5.99, 28.37], [-6.6, 9.11, 30.22], [-4.32, 0.48, 7.93], [-2.15, 1.69, 7.19], [-2.16, 3.07, 9.42], [-4.32, 4.6, 9.59], [-4.32, 0.04, 11.74], [-2.16, 1.57, 11.66], [-2.16, 3.06, 13.85], [-4.32, 4.58, 13.85], [-4.32, 0.0, 16.01], [-2.16, 1.53, 16.01], [-2.16, 3.06, 18.17], [-4.32, 4.58, 18.17], [-4.32, 0.0, 20.33], [-2.16, 1.53, 20.33], [-2.16, 3.06, 22.49], [-4.32, 4.58, 22.49], [-4.28, 0.01, 24.62], [-2.11, 1.48, 24.61], [-2.13, 3.21, 26.59], [-4.36, 4.68, 26.95], [-4.76, 11.94, 28.76], [-2.67, 1.5, 28.5], [-4.32, 6.59, 7.93], [-2.15, 7.8, 7.19], [-2.16, 9.18, 9.42], [-4.32, 10.71, 9.59], [-4.32, 6.15, 11.74], [-2.16, 7.68, 11.66], [-2.16, 9.17, 13.85], [-4.32, 10.69, 13.85], [-4.32, 6.11, 16.01], [-2.16, 7.64, 16.01], [-2.16, 9.17, 18.17], [-4.32, 10.69, 18.17], [-4.32, 6.11, 20.33], [-2.16, 7.64, 20.33], [-2.16, 9.17, 22.49], [-4.32, 10.69, 22.49], [-4.29, 6.11, 24.66], [-2.15, 7.62, 24.6], [-2.04, 9.15, 26.71], [-4.34, 10.51, 26.68], [-3.76, 5.24, 29.46], [-2.2, 7.35, 28.72], [-12.96, 0.48, 7.93], [-10.8, 1.69, 7.19], [-10.8, 3.07, 9.42], [-12.96, 4.6, 9.59], [-12.96, 0.04, 11.74], [-10.8, 1.57, 11.66], [-10.8, 3.06, 13.85], [0.0, 4.58, 13.85], [0.0, 0.0, 16.01], [-10.8, 1.53, 16.01], [-10.8, 3.06, 18.17], [0.0, 4.58, 18.17], [0.0, 0.0, 20.33], [-10.8, 1.53, 20.33], [-10.8, 3.06, 22.49], [0.0, 4.58, 22.49], [-12.91, 12.14, 24.69], [-10.84, 1.55, 24.7], [-10.94, 3.24, 26.74], [-0.06, 4.79, 26.5], [-0.29, 0.25, 29.01], [-10.93, 2.13, 29.12], [-12.96, 6.59, 7.93], [-10.8, 7.8, 7.19], [-10.8, 9.18, 9.42], [-12.96, 10.71, 9.59], [-12.96, 6.15, 11.74], [-10.8, 7.68, 11.66], [-10.8, 9.17, 13.85], [0.0, 10.69, 13.85], [0.0, 6.11, 16.01], [-10.8, 7.64, 16.01], [-10.8, 9.17, 18.17], [0.0, 10.69, 18.17], [0.0, 6.11, 20.33], [-10.8, 7.64, 20.33], [-10.8, 9.17, 22.49], [0.0, 10.69, 22.49], [-12.76, 6.38, 24.39], [-10.8, 7.99, 24.89], [-10.77, 9.55, 28.05], [-12.93, 10.76, 27.02], [-12.93, 5.73, 28.94], [-10.71, 7.1, 29.38], [-10.33, 4.99, 50.41], [-9.79, 6.35, 48.59], [-10.76, 3.6, 48.6], [-8.98, 2.53, 47.27], [-12.87, 3.74, 47.31], [-8.31, 4.36, 45.82], [-12.24, 5.58, 45.82], [-10.28, 4.97, 44.44], [-11.57, 1.3, 44.44], [-1.85, 4.36, 42.97], [-10.92, 3.13, 42.97], [-8.98, 2.52, 41.58], [-12.87, 3.75, 41.58], [-8.33, 4.36, 40.12], [-12.22, 5.58, 40.12], [-10.28, 4.97, 38.73], [-11.57, 1.3, 38.73], [-1.85, 4.36, 37.27], [-10.92, 3.13, 37.27], [-8.97, 2.51, 35.83], [-12.82, 3.84, 35.87], [-0.48, 2.01, 34.45], [-9.58, 0.71, 34.32], [-10.26, 4.9, 32.74], [-11.55, 1.38, 33.0], [-2.26, 4.57, 31.88], [-11.42, 3.16, 31.35], [-0.62, 3.71, 30.4], [-5.14, 7.44, 50.41], [-4.6, 8.79, 48.59], [-5.58, 6.04, 48.6], [-3.8, 4.97, 47.27], [-7.69, 6.19, 47.31], [-3.12, 6.8, 45.82], [-7.06, 8.02, 45.82], [-5.09, 7.41, 44.44], [-6.39, 3.75, 44.44], [-9.63, 6.8, 42.97], [-5.74, 5.58, 42.97], [-3.79, 4.97, 41.58], [-7.68, 6.19, 41.58], [-3.15, 6.8, 40.12], [-7.04, 8.02, 40.12], [-5.09, 7.41, 38.73], [-6.39, 3.75, 38.73], [-9.63, 6.8, 37.27], [-5.74, 5.58, 37.27], [-3.8, 4.92, 35.9], [-7.71, 6.06, 35.85], [-8.34, 4.27, 34.26], [-4.46, 3.06, 34.43], [-5.03, 7.32, 33.21], [-6.33, 3.61, 32.87], [-9.43, 6.83, 31.51], [-5.23, 5.45, 31.73], [-7.12, 6.69, 30.46], [-7.73, 0.1, 50.41], [-7.2, 1.46, 48.59], [-8.17, 10.93, 48.6], [-6.39, 9.86, 47.27], [-10.28, 11.08, 47.31], [-5.72, 11.69, 45.82], [-9.65, 0.69, 45.82], [-7.68, 0.08, 44.44], [-8.98, 8.63, 44.44], [-12.22, 11.69, 42.97], [-8.33, 10.47, 42.97], [-6.39, 9.86, 41.58], [-10.28, 11.08, 41.58], [-5.74, 11.69, 40.12], [-9.63, 0.69, 40.12], [-7.68, 0.08, 38.73], [-8.98, 8.63, 38.73], [-12.22, 11.69, 37.27], [-8.33, 10.47, 37.27], [-6.42, 9.78, 35.91], [-10.25, 11.14, 35.86], [-10.95, 9.28, 34.49], [-7.06, 7.93, 34.48], [-7.64, 0.01, 32.89], [-9.03, 8.54, 33.16], [-12.32, 11.87, 31.5], [-8.43, 10.28, 31.64], [-10.36, 10.82, 30.35], [-2.55, 2.55, 50.41], [-2.01, 3.91, 48.59], [-2.98, 1.15, 48.6], [-1.2, 0.08, 47.27], [-5.09, 1.3, 47.31], [-0.53, 1.91, 45.82], [-4.47, 3.13, 45.82], [-2.5, 2.52, 44.44], [-3.79, 11.08, 44.44], [-7.04, 1.91, 42.97], [-3.15, 0.69, 42.97], [-1.2, 0.08, 41.58], [-5.09, 1.3, 41.58], [-0.55, 1.91, 40.12], [-4.44, 3.13, 40.12], [-2.5, 2.52, 38.73], [-3.79, 11.08, 38.73], [-7.04, 1.91, 37.27], [-3.15, 0.69, 37.27], [-1.19, 0.17, 35.89], [-5.12, 1.25, 35.89], [-5.86, 11.63, 34.48], [-1.85, 10.59, 34.44], [-2.47, 2.53, 33.14], [-3.95, 10.93, 33.1], [-6.22, 1.52, 31.55], [-1.93, 1.51, 30.87], [-4.11, 0.23, 31.23], [-12.92, 9.88, 50.41], [-12.38, 11.24, 48.59], [-0.39, 8.49, 48.6], [-11.58, 7.42, 47.27], [-2.5, 8.63, 47.31], [-10.9, 9.25, 45.82], [-1.87, 10.47, 45.82], [-12.87, 9.86, 44.44], [-1.2, 6.19, 44.44], [-4.44, 9.25, 42.97], [-0.55, 8.02, 42.97], [-11.57, 7.41, 41.58], [-2.5, 8.63, 41.58], [-10.92, 9.25, 40.12], [-1.85, 10.47, 40.12], [-12.87, 9.86, 38.73], [-1.2, 6.19, 38.73], [-4.44, 9.25, 37.27], [-0.55, 8.02, 37.27], [-11.57, 7.41, 35.87], [-2.48, 8.74, 35.92], [-3.11, 6.84, 34.61], [-12.11, 5.6, 34.33], [-12.83, 10.05, 33.08], [-1.22, 6.33, 33.14], [-4.51, 9.05, 31.62], [-1.12, 8.41, 31.98], [-2.49, 9.25, 30.21]], "relaxed_positions_A": [[-8.64, 0.48, 7.93], [-6.48, 1.69, 7.19], [-6.48, 3.07, 9.42], [-8.64, 4.6, 9.59], [-8.64, 0.04, 11.74], [-6.48, 1.57, 11.66], [-6.48, 3.06, 13.85], [-8.64, 4.58, 13.85], [-8.64, 0.0, 16.01], [-6.48, 1.53, 16.01], [-6.48, 3.06, 18.17], [-8.64, 4.58, 18.17], [-8.64, 0.0, 20.33], [-6.48, 1.53, 20.33], [-6.48, 3.06, 22.49], [-8.64, 4.58, 22.49], [-8.71, -0.02, 24.65], [-6.47, 1.44, 24.62], [-6.36, 3.18, 26.56], [-8.58, 4.55, 26.54], [-8.8, 0.41, 29.01], [-6.61, 1.87, 29.17], [-8.64, 6.59, 7.93], [-6.48, 7.8, 7.19], [-6.48, 9.18, 9.42], [-8.64, 10.71, 9.59], [-8.64, 6.15, 11.74], [-6.48, 7.68, 11.66], [-6.48, 9.17, 13.85], [-8.64, 10.69, 13.85], [-8.64, 6.11, 16.01], [-6.48, 7.64, 16.01], [-6.48, 9.17, 18.17], [-8.64, 10.69, 18.17], [-8.64, 6.11, 20.33], [-6.48, 7.64, 20.33], [-6.48, 9.17, 22.49], [-8.64, 10.69, 22.49], [-8.85, 6.27, 24.55], [-6.51, 7.55, 24.61], [-6.64, 9.36, 26.45], [-8.7, 10.83, 26.9], [-8.36, 4.25, 29.26], [-6.4, 9.72, 30.09], [-4.32, 0.48, 7.93], [-2.15, 1.69, 7.19], [-2.16, 3.07, 9.42], [-4.32, 4.6, 9.59], [-4.32, 0.04, 11.74], [-2.16, 1.57, 11.66], [-2.16, 3.06, 13.85], [-4.32, 4.58, 13.85], [-4.32, 0.0, 16.01], [-2.16, 1.53, 16.01], [-2.16, 3.06, 18.17], [-4.32, 4.58, 18.17], [-4.32, 0.0, 20.33], [-2.16, 1.53, 20.33], [-2.16, 3.06, 22.49], [-4.32, 4.58, 22.49], [-4.28, -0.02, 24.66], [-2.12, 1.45, 24.57], [-2.11, 3.11, 26.61], [-4.26, 4.66, 26.98], [-4.92, 11.8, 28.95], [-2.72, 1.35, 28.44], [-4.32, 6.59, 7.93], [-2.15, 7.8, 7.19], [-2.16, 9.18, 9.42], [-4.32, 10.71, 9.59], [-4.32, 6.15, 11.74], [-2.16, 7.68, 11.66], [-2.16, 9.17, 13.85], [-4.32, 10.69, 13.85], [-4.32, 6.11, 16.01], [-2.16, 7.64, 16.01], [-2.16, 9.17, 18.17], [-4.32, 10.69, 18.17], [-4.32, 6.11, 20.33], [-2.16, 7.64, 20.33], [-2.16, 9.17, 22.49], [-4.32, 10.69, 22.49], [-4.32, 6.06, 24.71], [-2.15, 7.55, 24.53], [-2.11, 9.09, 26.61], [-4.35, 10.54, 26.72], [-3.91, 5.15, 29.68], [-2.49, 7.4, 28.65], [-12.96, 0.48, 7.93], [-10.8, 1.69, 7.19], [-10.8, 3.07, 9.42], [-12.96, 4.6, 9.59], [-12.96, 0.04, 11.74], [-10.8, 1.57, 11.66], [-10.8, 3.06, 13.85], [0.0, 4.58, 13.85], [0.0, 0.0, 16.01], [-10.8, 1.53, 16.01], [-10.8, 3.06, 18.17], [0.0, 4.58, 18.17], [0.0, 0.0, 20.33], [-10.8, 1.53, 20.33], [-10.8, 3.06, 22.49], [0.0, 4.58, 22.49], [-12.95, 12.09, 24.75], [-10.86, 1.49, 24.68], [-10.83, 3.21, 26.67], [-0.01, 4.69, 26.49], [-1.0, -0.56, 29.38], [-10.39, 2.61, 29.31], [-12.96, 6.59, 7.93], [-10.8, 7.8, 7.19], [-10.8, 9.18, 9.42], [-12.96, 10.71, 9.59], [-12.96, 6.15, 11.74], [-10.8, 7.68, 11.66], [-10.8, 9.17, 13.85], [0.0, 10.69, 13.85], [0.0, 6.11, 16.01], [-10.8, 7.64, 16.01], [-10.8, 9.17, 18.17], [0.0, 10.69, 18.17], [0.0, 6.11, 20.33], [-10.8, 7.64, 20.33], [-10.8, 9.17, 22.49], [0.0, 10.69, 22.49], [-12.74, 6.35, 24.44], [-10.78, 7.97, 24.88], [-10.84, 9.64, 28.13], [-13.03, 10.67, 27.04], [-13.19, 5.84, 28.81], [-11.55, 7.51, 30.06], [-10.29, 5.07, 50.37], [-9.75, 6.42, 48.56], [-10.72, 3.67, 48.57], [-8.94, 2.6, 47.24], [-12.83, 3.82, 47.28], [-8.27, 4.43, 45.79], [-12.2, 5.65, 45.79], [-10.24, 5.04, 44.41], [-11.53, 1.37, 44.41], [-1.81, 4.43, 42.94], [-10.89, 3.21, 42.94], [-8.94, 2.6, 41.55], [-12.83, 3.82, 41.55], [-8.29, 4.43, 40.09], [-12.18, 5.65, 40.09], [-10.24, 5.04, 38.7], [-11.53, 1.37, 38.7], [-1.81, 4.43, 37.24], [-10.89, 3.21, 37.24], [-8.95, 2.57, 35.83], [-12.79, 3.89, 35.88], [-0.45, 2.05, 34.45], [-9.57, 0.78, 34.31], [-10.29, 4.99, 32.83], [-11.55, 1.41, 32.98], [-1.95, 4.57, 31.89], [-11.38, 3.27, 31.43], [-0.53, 3.64, 30.23], [-5.1, 7.51, 50.37], [-4.57, 8.87, 48.56], [-5.54, 6.12, 48.57], [-3.76, 5.04, 47.24], [-7.65, 6.26, 47.28], [-3.08, 6.88, 45.79], [-7.02, 8.1, 45.79], [-5.05, 7.49, 44.41], [-6.35, 3.82, 44.41], [-9.59, 6.87, 42.94], [-5.7, 5.65, 42.94], [-3.76, 5.04, 41.55], [-7.64, 6.26, 41.55], [-3.11, 6.87, 40.09], [-7.0, 8.1, 40.09], [-5.05, 7.49, 38.7], [-6.35, 3.82, 38.7], [-9.59, 6.87, 37.24], [-5.7, 5.65, 37.24], [-3.75, 5.04, 35.85], [-7.67, 6.16, 35.82], [-8.34, 4.34, 34.28], [-4.42, 3.17, 34.42], [-5.04, 7.42, 33.01], [-6.33, 3.7, 32.94], [-9.45, 6.82, 31.44], [-5.88, 5.64, 31.56], [-7.51, 6.51, 29.98], [-7.69, 0.18, 50.37], [-7.16, 1.53, 48.56], [-8.13, 11.0, 48.57], [-6.35, 9.93, 47.24], [-10.24, 11.15, 47.28], [-5.68, 11.77, 45.79], [-9.61, 0.76, 45.79], [-7.64, 0.15, 44.41], [-8.94, 8.71, 44.41], [-12.18, 11.76, 42.94], [-8.29, 10.54, 42.94], [-6.35, 9.93, 41.55], [-10.24, 11.15, 41.55], [-5.7, 11.76, 40.09], [-9.59, 0.76, 40.09], [-7.64, 0.15, 38.7], [-8.94, 8.71, 38.7], [-12.18, 11.76, 37.24], [-8.29, 10.54, 37.24], [-6.38, 9.85, 35.88], [-10.22, 11.19, 35.83], [-10.85, 9.34, 34.4], [-7.0, 8.01, 34.4], [-7.63, 0.11, 32.91], [-8.94, 8.6, 33.04], [-12.21, 11.84, 31.46], [-8.23, 10.37, 31.56], [-10.22, 10.95, 30.31], [-2.51, 2.62, 50.37], [-1.97, 3.98, 48.56], [-2.95, 1.23, 48.57], [-1.17, 0.16, 47.24], [-5.05, 1.37, 47.28], [-0.49, 1.99, 45.79], [-4.43, 3.21, 45.79], [-2.46, 2.6, 44.41], [-3.76, 11.15, 44.41], [-7.0, 1.99, 42.94], [-3.11, 0.76, 42.94], [-1.16, 0.15, 41.55], [-5.05, 1.37, 41.55], [-0.51, 1.99, 40.09], [-4.4, 3.21, 40.09], [-2.46, 2.6, 38.7], [-3.76, 11.15, 38.7], [-7.0, 1.99, 37.24], [-3.11, 0.76, 37.24], [-1.15, 0.19, 35.86], [-5.08, 1.34, 35.87], [-5.8, 11.71, 34.45], [-1.77, 10.6, 34.37], [-2.41, 2.62, 33.16], [-3.88, 11.05, 33.09], [-6.25, 1.65, 31.59], [-2.03, 1.7, 30.77], [-4.1, 0.42, 31.29], [-12.88, 9.96, 50.37], [-12.34, 11.31, 48.56], [-0.35, 8.56, 48.57], [-11.54, 7.49, 47.24], [-2.46, 8.71, 47.28], [-10.86, 9.32, 45.79], [-1.83, 10.54, 45.79], [-12.83, 9.93, 44.41], [-1.16, 6.26, 44.41], [-4.4, 9.32, 42.94], [-0.51, 8.1, 42.94], [-11.53, 7.49, 41.55], [-2.46, 8.71, 41.55], [-10.89, 9.32, 40.09], [-1.81, 10.54, 40.09], [-12.83, 9.93, 38.7], [-1.16, 6.26, 38.7], [-4.4, 9.32, 37.24], [-0.51, 8.1, 37.24], [-11.52, 7.5, 35.84], [-2.46, 8.78, 35.86], [-3.12, 6.93, 34.44], [-12.14, 5.68, 34.35], [-12.76, 10.03, 33.03], [-1.15, 6.48, 33.06], [-4.49, 9.27, 31.52], [-0.45, 8.26, 31.55], [-2.31, 9.22, 30.25]], "largest_force_eV_per_A": 0.026}, "notes_on_the_results": {"warnings": ["Alone, the slab of AlAs has states deep in its gap, as a face that isn't fully reconstructed does. Its bare levels, the dipole and the work may therefore be far from a real surface's, and so may the line-up where the crystals hardly bond.", "The joined cell has rearranged, moving an atom of Se in CdSe by 2.4 Å and an atom of As in AlAs by 1.8 Å, and another search could end elsewhere.", "The crystals have begun to react or mix, and the values include that. These atoms have lost at least half of their shortest bonds to their own crystal, and are bonded to the other: 1 Se of CdSe (from Cd to Al)."]}, "run_times": ["structure search with the learned potential PET-MAD and D3 (272 atoms): 601 s on 16 vCPUs (Intel Xeon).", "r²SCAN+rVV10 potentials and edges of a bulk crystal in our DFT code, 2 runs (2 atoms): 4 to 6 s each on 16 vCPUs (AMD EPYC, Intel Xeon).", "HSE06 band edges of a bulk crystal in our DFT code, 2 runs (2 atoms): 6 to 11 s each on 16 vCPUs (AMD EPYC, Intel Xeon).", "r²SCAN+rVV10 relaxation of a slab in our DFT code (272 atoms): 1,257 s on 60 vCPUs (AMD EPYC).", "r²SCAN+rVV10 single point of a slab in our DFT code (272 atoms): 600 s on 60 vCPUs (Intel Xeon).", "r²SCAN+rVV10 relaxation of a slab in our DFT code, 2 runs (132 to 140 atoms): 331 to 377 s each on 16 vCPUs (Intel Xeon).", "r²SCAN+rVV10 single point of a slab in our DFT code, 2 runs (132 to 140 atoms): 130 to 223 s each on 16 vCPUs (Intel Xeon).", "r²SCAN+rVV10 relaxation of a slab in our DFT code, with no result as it stopped with an error, 2 runs: 354 to 595 s each on 16 vCPUs (Intel Xeon).", "r²SCAN+rVV10 single point of a slab in our DFT code, with no result as it stopped with an error, 2 runs: 718 to 849 s each on 16 vCPUs (Intel Xeon)."]}